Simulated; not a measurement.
{"property": "segregation of a dopant, solute or vacancy to a planar fault", "host": "InP", "host_structure": "zinc-blende", "fault": "intrinsic stacking fault on (1 1 1)", "guest": "interstitial Li, at a charge of +1", "series": ["Interstitials at the intrinsic stacking fault on (1 1 1) in zinc-blende InP"], "definition": "A segregation energy is that of the cell with the guest at a site, less that with it at the reference, 12.4 Å from the fault's middle. A negative one means that the fault binds the guest. The cell has a uniform background of opposite charge, and no free carriers. The record is for this charge alone, which needn't be the stable one. The fault is polar: in r²SCAN an electron's potential energy steps by +0.033 eV across it, as the height rises towards the cation face. So a positive guest lies 0.033 eV higher anywhere below the fault, until free carriers screen the step. Its energies are shifted to count from the crystal on the other side, with the repeated cell's own field taken out. Every method takes r²SCAN's step, so they agree more than they otherwise would. ", "method": "r²SCAN in VASP 6.6.1, with plane waves and PAW, in a fixed periodic cell of 192 sites, in which the faults lie 27 Å apart and the guest 14.6 Å from its images. The learned potential PET-MAD, which knows no charge, relaxed 24 starts, in the empty spheres and bonds near the fault and far from it. r²SCAN relaxed every atom from 19 starts, among them the potential's lowest forms, shaken and without symmetry. It took the PAW files P, In and Li_sv, and our own optimiser moved the atoms. Any Bader charges are critic2's, on VASP's grid, and any moments are within the PAW spheres. The plane waves had a cutoff of 520 eV, with Gaussian smearing of 0.01 eV, and energies are taken to zero width. The k-mesh was 2×2×1, shifted off Γ. Each final structure was run with and without spin, unless it had closed shells and a gap of over 0.4 eV, and the lower state kept. HSE06 and PBEsol repeated the main sites as single points on r²SCAN's structures, at 520 and 520 eV. The structures were scaled by 0.998 for PBEsol, which brings the pure host to that functional's own volume. HSE06 began from r²SCAN's spin, at the one k-point (¼, ¼, ¼) and with a coarser grid for the orbitals, and its energies add r²SCAN's change from those to its own mesh and grid. There is no spin–orbit coupling, and no vibration or temperature. Neighbours are listed out to 3.14 Å, or to 1.22 times the nearest one's distance if that is more. The clean fault's and the perfect crystal's values are from smaller cells, with their own meshes and cutoffs. VASP's warning BRMIX is harmless where it comes from starting a charged cell with neutral atoms' densities.", "known_errors": "No segregation energy has been checked against a measurement. Wider or longer cells moved ten guests' energies by 0.003 eV (3%) on average, and at most by 0.019. A search with about three times the starts, and harder shakes, changed one of 32 cases drawn at random by over 0.01 eV: an interstitial H, by 0.08. None of those guests had a lone pair. Any checks and tests that are quoted were made in another program, our DFT code, on like cells. On 33 cases in semiconductors, the two programs' segregation energies differed on average by 0.005 eV (2%) in r²SCAN and 0.004 (2%) in HSE06, and at most by 0.04 of 1.5 eV.", "segregation_energy_on_the_lowest_site_found_in_the_fault's_own_layers_eV": {"r2SCAN": 0.193, "HSE06": 0.199, "PBEsol": 0.157}, "agreement": "The methods agree on the sign. They span 0.042, or 23% of their mean size.", "lowest_site_near_the_fault": {"height_ang": 5.61, "segregation_energy_eV": {"r2SCAN": -0.001, "HSE06": -0.003, "PBEsol": -0.002}}, "sites": [{"height_ang": -1.33, "segregation_energy_eV": {"r2SCAN": 0.205}, "r2SCAN": {"neighbours_ang": "3 P at 2.557, 3 In at 3.056, 3 In at 3.086", "bader_charge_e": 0.9, "gap_on_a_mesh_that_misses_the_band_edges_eV": 1.78}}, {"height_ang": -1.64, "segregation_energy_eV": {"r2SCAN": 0.576}, "r2SCAN": {"neighbours_ang": "1 P at 2.329, 1 In at 2.485, 1 P at 2.590, 2 P at 2.644, 1 In at 2.854, 2 In at 2.895", "bader_charge_e": 0.9, "gap_on_a_mesh_that_misses_the_band_edges_eV": 1.78}}, {"height_ang": 2.1, "segregation_energy_eV": {"r2SCAN": 0.193, "HSE06": 0.199, "PBEsol": 0.157}, "r2SCAN": {"neighbours_ang": "2 P at 2.558, 1 P at 2.562, 3 In at 3.052, 3 In at 3.087", "bader_charge_e": 0.9, "gap_on_a_mesh_that_misses_the_band_edges_eV": 1.8}}, {"height_ang": 4.72, "segregation_energy_eV": {"r2SCAN": 0.51}, "r2SCAN": {"neighbours_ang": "2 In at 2.748, 1 In at 2.768, 1 In at 2.781, 1 P at 2.876, 2 P at 2.909, 2 P at 2.930, 1 P at 2.966", "bader_charge_e": 0.9, "gap_on_a_mesh_that_misses_the_band_edges_eV": 1.78}}, {"height_ang": -4.74, "segregation_energy_eV": {"r2SCAN": 0.023}, "r2SCAN": {"neighbours_ang": "2 P at 2.549, 2 P at 2.553, 3 In at 3.056, 3 In at 3.068", "bader_charge_e": 0.9, "gap_on_a_mesh_that_misses_the_band_edges_eV": 1.75}}, {"height_ang": 5.61, "segregation_energy_eV": {"r2SCAN": -0.001, "HSE06": -0.003, "PBEsol": -0.002}, "r2SCAN": {"neighbours_ang": "1 P at 2.541, 2 P at 2.546, 1 P at 2.568, 2 In at 3.049, 1 In at 3.054, 2 In at 3.070, 1 In at 3.073", "bader_charge_e": 0.9, "gap_on_a_mesh_that_misses_the_band_edges_eV": 1.78}}, {"height_ang": 11.58, "segregation_energy_eV": {"r2SCAN": 0.518}, "r2SCAN": {"neighbours_ang": "2 In at 2.747, 1 In at 2.772, 1 In at 2.781, 1 P at 2.879, 2 P at 2.912, 2 P at 2.930, 1 P at 2.965", "bader_charge_e": 0.9, "gap_on_a_mesh_that_misses_the_band_edges_eV": 1.71}}, {"height_ang": 12.44, "role": "the reference", "stands_at_eV": 0.0, "r2SCAN": {"neighbours_ang": "1 P at 2.543, 3 P at 2.554, 3 In at 3.054, 3 In at 3.067", "bader_charge_e": 0.9, "gap_on_a_mesh_that_misses_the_band_edges_eV": 1.71}}, {"height_ang": -12.46, "segregation_energy_eV": {"r2SCAN": 0.55}, "r2SCAN": {"neighbours_ang": "2 In at 2.743, 1 In at 2.768, 1 In at 2.790, 1 P at 2.871, 1 P at 2.900, 1 P at 2.907, 1 P at 2.936, 1 P at 2.942, 1 P at 2.972", "bader_charge_e": 0.9, "gap_on_a_mesh_that_misses_the_band_edges_eV": 1.7}}], "clean_fault_r2SCAN": {"energy_mJ_per_m2": 17.8, "expansion_along_the_normal_ang": 0.016, "volume_for_each_site_ang3": 26.3}, "perfect_crystal_r2SCAN": {"space_group": "F-43m (216)", "unstrained_cell_to_which_the_indices_refer": {"a_ang": 5.946, "b_ang": 5.946, "c_ang": 5.946, "alpha": 90.0, "beta": 90.0, "gamma": 90.0}, "bulk_modulus_at_fixed_shape_and_sites_GPa": 70, "unstrained_gap_on_its_own_denser_mesh_eV": 0.94}, "structures_r2SCAN": {"about": "The atoms are those nearest the guest, in Å from it, with z along the fault's normal.", "cell_ang": [[12.614, -7.283, 0.0], [0.0, 14.566, 0.0], [0.0, 0.0, 27.482]], "at_a_height_of_2.1_ang": ["Li 0.000 0.000 0.000", "P -2.077 -1.196 0.893", "P 2.079 -1.197 0.893", "P 0.000 2.401 0.893", "In -2.177 -1.252 -1.732", "In 2.176 -1.255 -1.733", "In -0.001 2.516 -1.731", "In 0.000 -2.494 1.816", "In 2.163 1.251 1.814", "In -2.163 1.252 1.815", "P -0.001 -2.409 -2.524", "P 2.088 1.210 -2.523", "P -2.092 1.211 -2.524"], "at_the_reference": ["Li 0.000 0.000 0.000", "P 0.001 0.001 -2.543", "P -2.082 -1.202 0.861", "P 0.000 2.405 0.861", "P 2.082 -1.202 0.861", "In -2.162 -1.248 -1.758", "In 0.001 2.498 -1.758", "In 2.163 -1.248 -1.757", "In 0.000 -2.496 1.782", "In 2.162 1.248 1.782", "In -2.162 1.249 1.782"]}, "run_times": ["r²SCAN relaxation of the perfect crystal, in VASP (2 atoms): 128 s on 16 vCPUs (AMD EPYC).", "r²SCAN relaxation of a fault, with single points of it and of the perfect crystal, in VASP, 2 runs (16 to 28 atoms): 157 to 460 s each on 32 vCPUs (AMD EPYC).", "a search of a guest's sites and forms on the learned potential PET-MAD (192 atoms): 123 s on 16 vCPUs (Intel Xeon).", "r²SCAN runs of the wide cell without a guest, in VASP, 2 runs (192 atoms): 1,127 to 2,124 s each on 32 vCPUs (AMD EPYC).", "r²SCAN relaxation and single point of a guest at one site, in VASP, 19 runs (193 atoms): 3,838 to 15,774 s each on 32 vCPUs (AMD EPYC, Intel Xeon).", "HSE06 single points on r²SCAN's structures, in VASP, 3 runs (193 atoms): 4,001 to 7,608 s each on 32 vCPUs (AMD EPYC).", "PBEsol search for the perfect crystal's volume, in VASP (2 atoms): 20 s on 16 vCPUs (AMD EPYC).", "PBEsol single points on r²SCAN's structures, in VASP, 3 runs (193 atoms): 446 to 490 s each on 32 vCPUs (AMD EPYC)."]}